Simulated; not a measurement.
{"material": "R-3m PdCoO₂(01-12) on R-3m CuRhO₂(10-11)", "family": "metals on semiconductors and insulators", "design": {"substrate": "CuRhO2", "film": "PdCoO2", "fit": 1}, "method": "One abrupt interface between two stoichiometric slabs in vacuum, at 0 K, with the film strained to the substrate. Each crystal was relaxed beforehand in r²SCAN+rVV10 in VASP. The learned potential PET-MAD ranked its faces and endings, and with D3 chose the arrangement, and but for a ferromagnet set the film's thinning and inner displacements and each slab's far face, which DFT holds as they are. r²SCAN+rVV10 in our DFT code (PAW, 480 eV, dipole correction) relaxed up to 6 Å on each side of the interface, and the same atoms of each slab alone, for up to three pairs of endings. The values are those of the pair with the highest work of separation less what its two cuts cost in the potential. Band edges are those of the unstrained bulk crystals in HSE06, plus any spin–orbit shift from r²SCAN in VASP, lined up by the atoms' potentials in each slab's middle, and followed to the interface along any field there.", "check_against_measurements": {"summary": "The barriers were compared with published measurements on 249 pairs, whatever face was measured and with a pair's two barriers related by its measured gap, and were 0.45 eV off for electrons and 0.53 for holes (root mean square), with the largest misses on wide gaps. Their differences between two substrates under one metal beat predicting none, though for electrons only narrowly without the gaps of over 5 eV, but those between two metals on one substrate didn't: they were 0.44 eV off against 0.38, though 70% of those measured at 0.2 eV or more had the right sign. The works were compared with those of 62 pairs, mostly from liquid drops on ceramics or glass and then raised by 28% (the median by which the solid metals' calculated surface energies exceed their liquids' measured surface tensions), and were 0.76 J/m² too high on average, most of all on nitrides, SiC and diamond, and their differences were worse than predicting none (1.04 against 0.54 J/m²). The dipole is unchecked. Where two metals' barriers were calculated to differ by 0.65 eV or more, the measured difference was typically a third of that, so a ranking of metals is the calculation's, and may not hold in real contacts. The 25 electron barriers that were calculated at 0.6 eV or less, with 1.5 eV or more for holes, were 0.5 eV too low on average. About a fifth of the library was added after this comparison: most of its magnets, ordered alloys and semimetals, every crystal of over 24 atoms, and those with Pr, Nd or a noble gas. Eleven electron barriers with those metals, seven of them Cr's, were then 0.77 eV off, or 0.43 without Cr on BN, which was 2.2 eV too low. Three more were stopped unfinished.", "properties": {"electron barrier": {"bar": "missed, with an error in a change of substrate of 0.63 eV, against a bar of 0.40 and 1.31 for predicting no change", "least_change_taken_as_resolved": "0.65 eV"}, "hole barrier": {"bar": "missed, with an error in a change of substrate of 0.80 eV, against a bar of 0.40 and 1.71 for predicting no change", "least_change_taken_as_resolved": "0.8 eV"}}, "failed": {"a barrier's change between two metals on one substrate": "an error of 0.44 eV, against a bar of 0.40 and 0.38 for predicting no change", "work of separation": "an error in a change of 1.04 J/m², against a bar of 0.45 and 0.54 for predicting no change"}}, "warnings": ["Nothing tests whether the two crystals would react, or whether this interface could be grown. Other faces, endings or oxygen contents can give very different values."], "caution": "Some of these results are doubtful; see the notes after them.", "substrate": {"formula": "CuRhO2", "space_group": "R-3m", "lattice_lengths_A": [3.072, 3.072, 17.074], "face": "(10-11)", "cells_in_the_ending": 2, "outer_planes_before_relaxing": "CuO₂, Rh₂ at 1.3 Å, Cu₂O₂ at 2.5 Å, O₂ at 2.9 Å", "hse06_gap_eV": 2.29, "spin_orbit_coupling_included": true, "bare_ionisation_energy_eV": 6.57, "bare_electron_affinity_eV": 4.28}, "film": {"formula": "PdCoO2", "space_group": "R-3m", "lattice_lengths_A": [2.817, 2.817, 17.74], "face": "(01-12)", "cells_in_the_ending": 1, "outer_planes_before_relaxing": "O, PdCo at 0.5 Å, O at 1.1 Å, O at 2.4 Å", "bare_work_function_eV": 5.01}, "fit": "4 cells of PdCoO₂(01-12) on 4 of CuRhO₂(10-11), with [01-1-1] along [1-210], in 70.8 Å² and 224 atoms; the film is strained by +2.2% and +0.2% in the plane and −0.9% along its normal", "values": {"electron_barrier_eV": 1.29, "hole_barrier_eV": 1.0, "work_of_separation_J_per_m2": 1.74, "shortest_distance_across_A": 1.82, "interface_dipole_eV": -0.57}, "standard_errors": {}, "definitions": {"electron_barrier_eV": "The substrate's conduction edge less the Fermi level.", "hole_barrier_eV": "The Fermi level less the substrate's valence edge.", "work_of_separation_J_per_m2": "The energy to part the interface into two relaxed slabs, with the film still strained.", "shortest_distance_across_A": "The shortest distance between an atom of the substrate and one of the film.", "interface_dipole_eV": "How far joining raises the film's levels against the substrate's, from where a common vacuum level puts them."}, "search": ["the learned potential PET-MAD, with D3's dispersion, relaxed 32 placings, and has a work of separation of 1.62 J/m² for this one", "CuRhO₂(10-11) is made neutral by a partly filled outer plane, and ends, before relaxing and in 2 cells of its face, in CuO₂, Rh₂ at 1.3 Å, Cu₂O₂ at 2.5 Å, O₂ at 2.9 Å", "PdCoO₂ ends, before relaxing and in one cell of its face, in O, PdCo at 0.5 Å, O at 1.1 Å, O at 2.4 Å"], "other_endings": [], "bonding": "shortest distance across 1.82 Å (Co–O, the film's atom first); contacts within 1.17 times their covalent radii and 0.7 Å of both atoms' shortest: Co–O 2.8 per nm² at 1.82–1.91 Å, O–Cu 1.4 per nm² at 2.07 Å, O–Rh 2.8 per nm² at 2.08–2.12 Å, Pd–O 2.8 per nm² at 2.12–2.34 Å, Co–Cu 1.4 per nm² at 2.49 Å, Pd–Cu 2.8 per nm² at 2.61–2.89 Å, Pd–Rh 1.4 per nm² at 2.67 Å", "structure": {"cell_A": [[6.144, 0.0, 0.0], [0.0, 11.52, 0.0], [0.0, 0.0, 48.0]], "symbols": "Cu O O Rh Rh O O Cu Cu O O Rh Rh O O Cu Cu O O Rh Rh O O Cu Cu O O Rh Rh O O Cu Cu O O Rh Rh O O Cu Cu O O Rh Rh O O Cu Cu O O Rh Rh O O Cu Cu O O Rh Rh O O Cu Cu O O Rh Rh O O Cu Cu O O Rh Rh O O Cu Cu O O Rh Rh O O Cu Cu O O Rh Rh O O Cu Cu O O Rh Rh O O Cu Cu O O Rh Rh O O Cu Cu O O Rh Rh O O Cu Cu O O Rh Rh O O Cu Cu O O Rh Rh O O Cu Cu O O Rh Rh O O Cu O Co Pd O O Co Pd O O Co Pd O O Co Pd O O Co Pd O O Co Pd O O Co Pd O O Co Pd O O Co Pd O O Co Pd O O Co Pd O O Co Pd O O Co Pd O O Co Pd O O Co Pd O O Co Pd O O Co Pd O O Co Pd O O Co Pd O O Co Pd O", "substrate_atoms": 144, "positions_from_the_learned_potential_A": [[1.53, 7.82, 7.25], [1.53, 6.02, 6.97], [6.14, 10.49, 6.62], [6.13, 5.2, 7.93], [1.53, 10.17, 7.67], [1.53, 4.28, 8.99], [3.07, 10.05, 9.06], [6.14, 8.24, 9.31], [1.53, 2.53, 9.5], [6.14, 6.39, 9.54], [1.53, 0.75, 9.66], [1.53, 5.55, 10.57], [6.14, 11.36, 10.55], [3.07, 4.7, 11.61], [1.53, 10.45, 11.6], [1.54, 8.66, 11.88], [6.14, 2.88, 11.84], [1.54, 6.85, 12.17], [0.0, 1.09, 12.17], [0.0, 5.98, 13.2], [1.54, 0.22, 13.2], [1.54, 5.11, 14.23], [3.07, 10.87, 14.23], [0.0, 9.06, 14.51], [1.54, 3.3, 14.51], [0.0, 7.26, 14.79], [1.54, 1.5, 14.79], [1.54, 6.39, 15.83], [0.0, 0.63, 15.83], [3.07, 5.52, 16.86], [1.54, 11.28, 16.86], [1.54, 9.47, 17.14], [0.0, 3.71, 17.14], [1.54, 7.67, 17.42], [0.0, 1.91, 17.42], [0.0, 6.8, 18.46], [1.54, 1.04, 18.46], [1.54, 5.93, 19.49], [3.07, 0.17, 19.49], [0.0, 9.88, 19.77], [1.54, 4.12, 19.77], [0.0, 8.08, 20.05], [1.54, 2.32, 20.05], [1.54, 7.21, 21.08], [0.0, 1.45, 21.08], [3.07, 6.34, 22.12], [1.54, 0.58, 22.12], [1.54, 10.29, 22.4], [0.0, 4.53, 22.4], [1.54, 8.49, 22.68], [0.0, 2.72, 22.68], [-0.0, 7.62, 23.71], [1.54, 1.86, 23.71], [1.54, 6.75, 24.74], [3.07, 0.97, 24.73], [0.03, 10.7, 25.04], [1.5, 4.94, 25.06], [0.08, 8.9, 25.31], [1.45, 3.12, 25.32], [1.64, 8.04, 26.33], [6.03, 2.23, 26.35], [3.15, 7.1, 27.28], [1.41, 1.3, 27.3], [1.61, 11.03, 27.57], [6.13, 5.28, 27.47], [1.77, 9.27, 28.03], [5.85, 3.53, 27.91], [0.23, 8.24, 29.0], [1.24, 2.73, 29.02], [1.79, 7.14, 29.8], [2.62, 1.57, 29.71], [1.3, 5.21, 29.65], [4.6, 7.82, 7.25], [4.6, 6.02, 6.97], [3.07, 10.49, 6.62], [3.06, 5.2, 7.93], [4.6, 10.17, 7.67], [4.6, 4.28, 8.99], [6.14, 10.05, 9.06], [3.07, 8.24, 9.31], [4.6, 2.53, 9.5], [3.07, 6.39, 9.54], [4.61, 0.75, 9.66], [4.6, 5.55, 10.57], [3.07, 11.36, 10.55], [6.14, 4.7, 11.61], [4.61, 10.45, 11.6], [4.61, 8.66, 11.88], [3.07, 2.88, 11.84], [4.61, 6.85, 12.17], [3.07, 1.09, 12.17], [3.07, 5.98, 13.2], [4.61, 0.22, 13.2], [4.61, 5.11, 14.23], [6.14, 10.87, 14.23], [3.07, 9.06, 14.51], [4.61, 3.3, 14.51], [3.07, 7.26, 14.79], [4.61, 1.5, 14.79], [4.61, 6.39, 15.83], [3.07, 0.63, 15.83], [6.14, 5.52, 16.86], [4.61, 11.28, 16.86], [4.61, 9.47, 17.14], [3.07, 3.71, 17.14], [4.61, 7.67, 17.42], [3.07, 1.91, 17.42], [3.07, 6.8, 18.46], [4.61, 1.04, 18.46], [4.61, 5.93, 19.49], [6.14, 0.17, 19.49], [3.07, 9.88, 19.77], [4.61, 4.12, 19.77], [3.07, 8.08, 20.05], [4.61, 2.32, 20.05], [4.61, 7.21, 21.08], [3.07, 1.45, 21.08], [6.14, 6.34, 22.12], [4.61, 0.58, 22.12], [4.61, 10.29, 22.4], [3.07, 4.53, 22.4], [4.61, 8.49, 22.68], [3.07, 2.72, 22.68], [3.07, 7.62, 23.71], [4.61, 1.86, 23.71], [4.61, 6.74, 24.73], [6.14, 0.98, 24.73], [3.13, 10.7, 25.04], [4.57, 4.93, 25.03], [3.17, 8.9, 25.31], [4.51, 3.13, 25.32], [4.71, 8.01, 26.33], [2.96, 2.21, 26.35], [0.14, 7.1, 27.25], [4.5, 1.35, 27.39], [4.64, 11.04, 27.66], [2.96, 5.27, 27.54], [4.83, 9.23, 28.01], [2.83, 3.46, 27.92], [3.35, 8.18, 28.98], [4.27, 2.52, 29.08], [4.91, 7.1, 29.52], [5.91, 1.81, 30.02], [4.66, 5.21, 29.45], [5.01, 0.11, 41.38], [6.05, 10.19, 40.87], [3.12, 0.12, 40.83], [1.12, 0.12, 40.45], [5.69, 10.2, 39.07], [0.68, 0.12, 38.59], [3.75, 10.2, 38.55], [1.82, 10.2, 38.07], [0.21, 0.12, 36.75], [1.34, 10.2, 36.25], [4.41, 0.12, 36.25], [2.48, 0.11, 35.73], [0.85, 10.21, 34.41], [2.01, 0.12, 33.9], [5.07, 10.2, 33.89], [3.13, 10.18, 33.38], [1.58, 0.14, 32.04], [2.71, 10.21, 31.58], [5.74, 0.08, 31.62], [3.86, 0.04, 31.11], [5.01, 2.99, 41.38], [6.05, 1.55, 40.87], [3.12, 3.0, 40.83], [1.12, 3.0, 40.45], [5.69, 1.56, 39.07], [0.68, 3.0, 38.59], [3.75, 1.56, 38.55], [1.82, 1.56, 38.07], [0.21, 3.0, 36.75], [1.34, 1.56, 36.25], [4.41, 3.0, 36.25], [2.48, 2.99, 35.75], [0.88, 1.55, 34.43], [2.02, 2.98, 33.92], [5.08, 1.55, 33.94], [3.15, 1.55, 33.41], [1.57, 2.95, 32.1], [2.79, 1.53, 31.53], [5.77, 3.1, 31.68], [3.86, 3.09, 31.09], [5.01, 5.87, 41.38], [6.05, 4.43, 40.87], [3.12, 5.88, 40.83], [1.12, 5.88, 40.45], [5.69, 4.44, 39.07], [0.68, 5.88, 38.59], [3.75, 4.44, 38.55], [1.82, 4.44, 38.07], [0.21, 5.88, 36.75], [1.34, 4.44, 36.25], [4.41, 5.88, 36.25], [2.48, 5.88, 35.74], [0.87, 4.42, 34.43], [2.0, 5.88, 33.93], [5.08, 4.41, 33.94], [3.14, 4.42, 33.44], [1.47, 5.87, 32.13], [2.63, 4.41, 31.6], [5.63, 5.89, 31.74], [3.7, 5.8, 31.16], [5.01, 8.75, 41.38], [6.05, 7.31, 40.87], [3.12, 8.76, 40.83], [1.12, 8.76, 40.45], [5.69, 7.32, 39.07], [0.68, 8.76, 38.59], [3.75, 7.32, 38.55], [1.82, 7.32, 38.07], [0.21, 8.76, 36.75], [1.34, 7.32, 36.25], [4.41, 8.76, 36.25], [2.47, 8.76, 35.72], [0.85, 7.32, 34.43], [1.97, 8.76, 33.89], [5.04, 7.35, 33.93], [3.11, 7.34, 33.38], [1.48, 8.79, 32.04], [2.56, 7.29, 31.55], [5.68, 8.82, 31.5], [3.69, 8.79, 30.93]], "relaxed_positions_A": [[1.53, 7.82, 7.25], [1.53, 6.02, 6.97], [6.14, 10.49, 6.62], [6.13, 5.2, 7.93], [1.53, 10.17, 7.67], [1.53, 4.28, 8.99], [3.07, 10.05, 9.06], [6.14, 8.24, 9.31], [1.53, 2.53, 9.5], [6.14, 6.39, 9.54], [1.53, 0.75, 9.66], [1.53, 5.55, 10.57], [6.14, 11.36, 10.55], [3.07, 4.7, 11.61], [1.53, 10.45, 11.6], [1.54, 8.66, 11.88], [6.14, 2.88, 11.84], [1.54, 6.85, 12.17], [0.0, 1.09, 12.17], [0.0, 5.98, 13.2], [1.54, 0.22, 13.2], [1.54, 5.11, 14.23], [3.07, 10.87, 14.23], [0.0, 9.06, 14.51], [1.54, 3.3, 14.51], [0.0, 7.26, 14.79], [1.54, 1.5, 14.79], [1.54, 6.39, 15.83], [0.0, 0.63, 15.83], [3.07, 5.52, 16.86], [1.54, 11.28, 16.86], [1.54, 9.47, 17.14], [0.0, 3.71, 17.14], [1.54, 7.67, 17.42], [0.0, 1.91, 17.42], [0.0, 6.8, 18.46], [1.54, 1.04, 18.46], [1.54, 5.93, 19.49], [3.07, 0.17, 19.49], [0.0, 9.88, 19.77], [1.54, 4.12, 19.77], [0.0, 8.08, 20.05], [1.54, 2.32, 20.05], [1.54, 7.21, 21.08], [0.0, 1.45, 21.08], [3.07, 6.34, 22.12], [1.54, 0.58, 22.12], [1.54, 10.29, 22.4], [0.0, 4.53, 22.4], [1.54, 8.49, 22.68], [0.0, 2.72, 22.68], [0.0, 7.62, 23.71], [1.54, 1.86, 23.71], [1.54, 6.75, 24.75], [3.07, 0.97, 24.73], [0.03, 10.7, 25.03], [1.49, 4.94, 25.06], [0.08, 8.91, 25.31], [1.44, 3.12, 25.32], [1.65, 8.05, 26.33], [6.02, 2.24, 26.35], [3.16, 7.1, 27.27], [1.4, 1.31, 27.31], [1.61, 11.04, 27.59], [6.13, 5.28, 27.44], [1.79, 9.27, 28.02], [5.83, 3.53, 27.92], [0.25, 8.25, 28.99], [1.22, 2.7, 29.02], [1.8, 7.13, 29.78], [2.61, 1.56, 29.71], [1.32, 5.2, 29.61], [4.6, 7.82, 7.25], [4.6, 6.02, 6.97], [3.07, 10.49, 6.62], [3.06, 5.2, 7.93], [4.6, 10.17, 7.67], [4.6, 4.28, 8.99], [6.14, 10.05, 9.06], [3.07, 8.24, 9.31], [4.6, 2.53, 9.5], [3.07, 6.39, 9.54], [4.61, 0.75, 9.66], [4.6, 5.55, 10.57], [3.07, 11.36, 10.55], [6.14, 4.7, 11.61], [4.61, 10.45, 11.6], [4.61, 8.66, 11.88], [3.07, 2.88, 11.84], [4.61, 6.85, 12.17], [3.07, 1.09, 12.17], [3.07, 5.98, 13.2], [4.61, 0.22, 13.2], [4.61, 5.11, 14.23], [6.14, 10.87, 14.23], [3.07, 9.06, 14.51], [4.61, 3.3, 14.51], [3.07, 7.26, 14.79], [4.61, 1.5, 14.79], [4.61, 6.39, 15.83], [3.07, 0.63, 15.83], [6.14, 5.52, 16.86], [4.61, 11.28, 16.86], [4.61, 9.47, 17.14], [3.07, 3.71, 17.14], [4.61, 7.67, 17.42], [3.07, 1.91, 17.42], [3.07, 6.8, 18.46], [4.61, 1.04, 18.46], [4.61, 5.93, 19.49], [6.14, 0.17, 19.49], [3.07, 9.88, 19.77], [4.61, 4.12, 19.77], [3.07, 8.08, 20.05], [4.61, 2.32, 20.05], [4.61, 7.21, 21.08], [3.07, 1.45, 21.08], [6.14, 6.34, 22.12], [4.61, 0.58, 22.12], [4.61, 10.29, 22.4], [3.07, 4.53, 22.4], [4.61, 8.49, 22.68], [3.07, 2.72, 22.68], [3.07, 7.62, 23.71], [4.61, 1.86, 23.71], [4.61, 6.74, 24.74], [6.14, 0.98, 24.74], [3.13, 10.7, 25.03], [4.56, 4.93, 25.04], [3.18, 8.9, 25.31], [4.5, 3.13, 25.32], [4.72, 8.01, 26.33], [2.95, 2.22, 26.34], [0.15, 7.11, 27.26], [4.49, 1.36, 27.38], [4.65, 11.04, 27.64], [2.96, 5.27, 27.51], [4.84, 9.23, 28.0], [2.81, 3.47, 27.91], [3.36, 8.18, 28.98], [4.25, 2.51, 29.07], [4.93, 7.1, 29.52], [5.89, 1.77, 30.01], [4.64, 5.21, 29.38], [5.01, 0.11, 41.36], [6.05, 10.19, 40.84], [3.12, 0.11, 40.81], [1.13, 0.11, 40.42], [5.7, 10.19, 39.04], [0.69, 0.11, 38.56], [3.75, 10.19, 38.53], [1.82, 10.19, 38.04], [0.21, 0.11, 36.73], [1.34, 10.19, 36.22], [4.41, 0.11, 36.22], [2.48, 0.1, 35.71], [0.86, 10.2, 34.39], [2.01, 0.11, 33.87], [5.07, 10.18, 33.87], [3.13, 10.17, 33.36], [1.58, 0.13, 32.02], [2.71, 10.2, 31.56], [5.74, 0.04, 31.57], [3.86, 0.01, 31.08], [5.01, 2.99, 41.36], [6.05, 1.55, 40.84], [3.12, 2.99, 40.81], [1.13, 2.99, 40.42], [5.7, 1.55, 39.04], [0.69, 2.99, 38.56], [3.75, 1.55, 38.53], [1.82, 1.55, 38.04], [0.21, 2.99, 36.73], [1.34, 1.55, 36.22], [4.41, 2.99, 36.22], [2.48, 2.99, 35.73], [0.88, 1.54, 34.4], [2.02, 2.97, 33.9], [5.08, 1.53, 33.92], [3.16, 1.53, 33.4], [1.57, 2.93, 32.08], [2.81, 1.52, 31.52], [5.76, 3.08, 31.66], [3.86, 3.1, 31.07], [5.01, 5.87, 41.36], [6.05, 4.43, 40.84], [3.12, 5.87, 40.81], [1.13, 5.87, 40.42], [5.7, 4.43, 39.04], [0.69, 5.87, 38.56], [3.75, 4.43, 38.53], [1.82, 4.43, 38.04], [0.21, 5.87, 36.73], [1.34, 4.43, 36.22], [4.41, 5.87, 36.22], [2.48, 5.87, 35.72], [0.87, 4.42, 34.4], [1.99, 5.87, 33.9], [5.08, 4.41, 33.92], [3.14, 4.42, 33.41], [1.45, 5.85, 32.12], [2.62, 4.41, 31.58], [5.61, 5.87, 31.72], [3.69, 5.8, 31.13], [5.01, 8.75, 41.36], [6.05, 7.31, 40.84], [3.12, 8.75, 40.81], [1.13, 8.75, 40.42], [5.7, 7.31, 39.04], [0.69, 8.75, 38.56], [3.75, 7.31, 38.53], [1.82, 7.31, 38.04], [0.21, 8.75, 36.73], [1.34, 7.31, 36.22], [4.41, 8.75, 36.22], [2.48, 8.75, 35.7], [0.85, 7.31, 34.4], [1.97, 8.75, 33.86], [5.04, 7.34, 33.91], [3.11, 7.32, 33.36], [1.47, 8.78, 32.03], [2.56, 7.28, 31.53], [5.67, 8.81, 31.5], [3.69, 8.78, 30.94]], "largest_force_eV_per_A": 0.017}, "notes_on_the_results": {"known_limit": "Against measurements of liquid metals on crystals with a gap, this method's works of separation did worse than predicting no change. They are those of ideal, clean faces, and can be many times the measured ones, above all on diamond, SiC and nitrides. Our DFT code often warns that a k-mesh, which is shifted off Γ, lacks the crystal's symmetry. For 107 bulk crystals with that warning, the HSE06 gaps were within 0.1 eV of VASP's. Its effect on the slabs is untested. ", "warnings": ["Alone, the slab of CuRhO₂ has states deep in its gap, as a face that isn't fully reconstructed does. Its bare levels, the dipole and the work may therefore be far from a real surface's."]}, "run_times": ["structure search with the learned potential PET-MAD and D3 (224 atoms): 364 s on 16 vCPUs (AMD EPYC).", "r²SCAN+rVV10 potentials and edges of a bulk crystal in our DFT code (4 atoms): 7 s on 16 vCPUs (AMD EPYC).", "HSE06 band edges of a bulk crystal in our DFT code (4 atoms): 7 s on 16 vCPUs (AMD EPYC).", "r²SCAN+rVV10 relaxation of a slab in our DFT code, 3 runs (80 to 224 atoms): 69 to 1,063 s each on 16 vCPUs (AMD EPYC).", "r²SCAN+rVV10 single point of a slab in our DFT code, 2 runs (144 to 224 atoms): 236 to 881 s each on 60 vCPUs (AMD EPYC, Intel Xeon).", "r²SCAN+rVV10 single point of a slab in our DFT code (80 atoms): 167 s on 16 vCPUs (Intel Xeon)."]}